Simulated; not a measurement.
{"material": "P3₁21 Te(10-10) on Pm-3m CsAu(100)", "family": "junctions of semiconductors and insulators", "design": {"substrate": "CsAu", "film": "Te", "fit": 1}, "method": "One abrupt interface between two stoichiometric slabs in vacuum, at 0 K, with the film strained to the substrate. Indices are on the axes of each space group's standard setting. Each crystal was relaxed beforehand in r²SCAN+rVV10 in VASP. The learned potential PET-MAD ranked its faces and endings, and with D3 chose the arrangement, and but for magnetic metals and some other magnets set the film's thinning and inner displacements and each slab's far face, which DFT holds as they are. r²SCAN+rVV10 in our DFT code (PAW, 480 eV, dipole correction) relaxed up to 6 Å on each side of the interface, and the same atoms of each slab alone, for up to three pairs of endings. The values are those of the pair with the highest work of separation less the cost of its two cuts, which is the potential's less what the bare slabs gain in DFT. Band edges are those of the unstrained bulk crystals in HSE06, plus any spin–orbit shift from r²SCAN in VASP, lined up by the atoms' potentials in each slab's middle, and followed to the interface along any field there.", "check_against_measurements": {"summary": "The valence offsets were compared with published measurements on 103 pairs, whatever face was measured, and the conduction offsets on 40, many of them derived from measured gaps. They were 0.91 and 0.93 eV off (root mean square). Half of the valence offsets were within 0.38 eV, but 19 missed by over 1 eV, and the worst by 3.9 eV. Sorted afterwards, those with a face that is said to be made neutral by a partly filled plane, or with a warning of a field, did no better than predicting no change, and those with a gap of over 6 eV were about 1.2 eV off. The work and the dipole are unchecked. About a fifth of the library was added after this comparison: most of its magnets, ordered alloys and semimetals, every crystal of over 24 atoms, and those with Pr, Nd or a noble gas.", "properties": {"valence offset": {"bar": "missed, with a mean error in a change of 0.92 eV, against a bar of 0.35 and 1.76 for predicting no change", "least_change_taken_as_resolved": "0.95 eV"}, "conduction offset": {"bar": "missed, with a mean error in a change of 0.70 eV, against a bar of 0.35 and 1.42 for predicting no change", "least_change_taken_as_resolved": "0.95 eV"}}}, "warnings": ["Nothing tests how far the two crystals would react in time, or whether this interface could be grown. Other faces, endings or oxygen contents can give very different values."], "caution": "Some of these results are doubtful; see the notes after them.", "substrate": {"formula": "CsAu", "space_group": "Pm-3m", "lattice_lengths_A": [4.21, 4.21, 4.21], "face": "(100)", "cells_in_the_ending": 2, "outer_planes_before_relaxing": "Au, Cs₂ at 2.1 Å", "on_the_relaxed_bare_face": "each element's outermost atom lies at a depth of 0.0 Å for Au and 1.7 Å for Cs", "hse06_gap_eV": 1.07, "r2scan_rvv10_gap_without_spin_orbit_coupling_eV": 1.21, "spin_orbit_coupling_included": true, "bare_ionisation_energy_eV": 5.07, "bare_electron_affinity_eV": 4.0}, "film": {"formula": "Te", "space_group": "P3_121", "lattice_lengths_A": [4.467, 4.467, 5.95], "face": "(10-10)", "cells_in_the_ending": 1, "outer_planes_before_relaxing": "Te, Te at 1.0 Å, Te at 2.1 Å", "note": "The lattice lengths are the unstrained crystal's, and the bare levels the strained film's.", "hse06_gap_eV": 0.41, "r2scan_rvv10_gap_without_spin_orbit_coupling_eV": 0.34, "spin_orbit_coupling_included": true, "bare_ionisation_energy_eV": 4.7, "bare_electron_affinity_eV": 4.29}, "fit": "4 cells of Te(10-10) on 6 of CsAu(100), with [0001] along [011], in 106.3 Å² and 144 atoms; the film is strained by +0.1% and +0.0% in the plane and +0.3% along its normal", "values": {"valence_offset_eV": 0.85, "conduction_offset_eV": 0.19, "work_of_separation_J_per_m2": 0.77, "shortest_distance_across_A": 2.58, "interface_dipole_eV": 0.48, "alignment": "staggered (type II), with the lower conduction edge in CsAu and the higher valence edge in Te"}, "standard_errors": {}, "definitions": {"valence_offset_eV": "The film's valence edge less the substrate's.", "conduction_offset_eV": "The film's conduction edge less the substrate's.", "work_of_separation_J_per_m2": "The energy to part the interface into two relaxed slabs, with the film still strained.", "shortest_distance_across_A": "The shortest distance between an atom of the substrate and one of the film.", "interface_dipole_eV": "How far joining raises the film's levels against the substrate's, from where a common vacuum level puts them."}, "search": ["the learned potential PET-MAD, with D3's dispersion, relaxed 32 placings of 2 pairs of endings, and has a work of separation of 0.80 J/m² for this one", "CsAu(100) is made neutral by a partly filled outer plane, and ends, before relaxing and in 2 cells of its face, in Au, Cs₂ at 2.1 Å", "Te ends, before relaxing and in one cell of its face, in Te, Te at 1.0 Å, Te at 2.1 Å", "Te is chiral, and the search may have laid it in either hand"], "other_endings": ["in the same DFT with CsAu ending in Cs, Au₂ at 2.1 Å, which ranks 0.48 J/m² behind: valence offset −1.09 eV, conduction offset −1.74 eV, dipole +1.73 eV and work of separation 0.26 J/m², with a bare ionisation energy of 1.89 eV for CsAu and Te–Cs nearest across (its joined cell's furthest atom, of Cs, moved 0.45 Å; less sure, for charge in r²SCAN's own bands)"], "bonding": "shortest distance across 2.58 Å (Te–Au, the film's atom first); contacts within 1.17 times their covalent radii and 0.7 Å of both atoms' shortest: Te–Au 9.4 per nm² at 2.58–3.18 Å, Te–Cs 0.9 per nm² at 3.88 Å", "structure": {"cell_A": [[4.21, 4.21, 0.0], [-12.629, 12.629, 0.0], [0.0, 0.0, 61.44]], "symbols": "Au Cs Cs Au Au Cs Cs Au Au Cs Cs Au Au Cs Cs Au Au Cs Cs Au Au Cs Cs Au Au Cs Cs Au Au Cs Cs Au Au Cs Cs Au Au Cs Cs Au Au Cs Cs Au Au Cs Cs Au Au Cs Cs Au Au Cs Cs Au Au Cs Cs Au Au Cs Cs Au Au Cs Cs Au Au Cs Cs Au Te Te Te Te Te Te Te Te Te Te Te Te Te Te Te Te Te Te Te Te Te Te Te Te Te Te Te Te Te Te Te Te Te Te Te Te Te Te Te Te Te Te Te Te Te Te Te Te Te Te Te Te Te Te Te Te Te Te Te Te Te Te Te Te Te Te Te Te Te Te Te Te", "substrate_atoms": 72, "positions_from_the_learned_potential_A": [[2.09, 2.1, 6.93], [-8.42, 16.84, 8.64], [0.01, 4.21, 8.63], [2.1, 2.1, 10.81], [2.1, 6.32, 10.71], [0.0, 0.0, 12.83], [0.0, 4.21, 12.83], [2.1, 2.1, 14.94], [-2.1, 2.1, 14.94], [0.0, 0.0, 17.04], [0.0, 4.21, 17.04], [2.1, 2.1, 19.15], [-2.1, 2.1, 19.15], [0.0, 0.0, 21.25], [0.0, 4.21, 21.25], [2.1, 2.1, 23.36], [-2.1, 2.1, 23.36], [0.0, 0.0, 25.46], [0.0, 4.21, 25.46], [-10.43, 14.74, 27.37], [2.03, 6.31, 27.49], [-12.44, 12.71, 29.6], [0.02, 4.07, 29.26], [1.74, 4.88, 32.48], [-2.12, 6.31, 6.93], [-0.0, 8.42, 8.64], [-4.2, 8.42, 8.63], [-2.11, 6.31, 10.81], [-2.11, 10.53, 10.71], [-4.21, 4.21, 12.83], [-4.21, 8.42, 12.83], [-2.1, 6.31, 14.94], [-6.31, 6.31, 14.94], [-4.21, 4.21, 17.04], [-4.21, 8.42, 17.04], [-2.1, 6.31, 19.15], [-6.31, 6.31, 19.15], [-4.21, 4.21, 21.25], [-4.21, 8.42, 21.25], [-2.1, 6.31, 23.36], [-6.31, 6.31, 23.36], [-4.21, 4.21, 25.46], [-4.21, 8.42, 25.46], [-2.21, 6.37, 27.7], [-2.11, 10.47, 27.68], [-0.12, 8.18, 30.53], [-4.41, 8.55, 29.58], [-3.08, 9.84, 32.75], [-6.33, 10.52, 6.93], [-4.21, 12.63, 8.64], [-8.41, 12.63, 8.63], [-6.32, 10.52, 10.81], [-6.32, 14.74, 10.71], [-8.42, 8.42, 12.83], [-8.42, 12.63, 12.83], [-6.31, 10.52, 14.94], [-10.52, 10.52, 14.94], [-8.42, 8.42, 17.04], [-8.42, 12.63, 17.04], [-6.31, 10.52, 19.15], [-10.52, 10.52, 19.15], [-8.42, 8.42, 21.25], [-8.42, 12.63, 21.25], [-6.31, 10.52, 23.36], [-10.52, 10.52, 23.36], [-8.42, 8.42, 25.46], [-8.42, 12.63, 25.46], [-6.34, 10.6, 27.54], [-6.29, 14.64, 27.53], [-8.36, 8.51, 30.13], [-8.49, 12.62, 29.45], [-6.85, 14.06, 32.49], [2.22, 3.52, 54.51], [-12.01, 12.18, 53.59], [0.79, 2.18, 52.48], [-8.79, 14.67, 50.59], [-0.88, 1.16, 49.57], [-10.19, 13.29, 48.55], [2.27, 3.63, 46.73], [-11.93, 12.22, 45.7], [0.86, 2.24, 44.67], [-8.78, 14.68, 42.85], [-0.88, 1.16, 41.82], [-10.19, 13.29, 40.79], [2.27, 3.63, 38.97], [-11.93, 12.22, 37.94], [0.9, 2.31, 36.88], [-8.71, 15.32, 35.35], [-0.13, 1.96, 33.1], [-10.25, 14.92, 31.68], [-0.94, 6.67, 54.51], [-2.54, 2.71, 53.59], [-2.37, 5.33, 52.48], [0.68, 5.19, 50.59], [-4.04, 4.32, 49.57], [-0.72, 3.82, 48.55], [-0.89, 6.78, 46.73], [-2.46, 2.74, 45.7], [-2.3, 5.39, 44.67], [0.69, 5.21, 42.85], [-4.04, 4.32, 41.82], [-0.72, 3.82, 40.79], [-0.89, 6.78, 38.97], [-2.46, 2.74, 37.94], [-2.27, 5.42, 36.87], [1.51, 5.75, 35.1], [-3.87, 4.0, 34.38], [-1.02, 4.69, 32.6], [-4.1, 9.83, 54.51], [-5.7, 5.87, 53.59], [-5.53, 8.49, 52.48], [-2.48, 8.35, 50.59], [-7.19, 7.48, 49.57], [-3.87, 6.97, 48.55], [-4.04, 9.94, 46.73], [-5.62, 5.9, 45.7], [-5.45, 8.55, 44.67], [-2.46, 8.36, 42.85], [-7.19, 7.48, 41.82], [-3.87, 6.97, 40.79], [-4.04, 9.94, 38.97], [-5.62, 5.9, 37.94], [-5.44, 8.6, 36.85], [-2.31, 8.25, 35.34], [-7.05, 8.01, 33.73], [-3.48, 7.26, 32.81], [-7.25, 12.99, 54.51], [-8.85, 9.02, 53.59], [-8.68, 11.65, 52.48], [-5.63, 11.51, 50.59], [-10.35, 10.64, 49.57], [-7.03, 10.13, 48.55], [-7.2, 13.1, 46.73], [-8.77, 9.06, 45.7], [-8.61, 11.71, 44.67], [-5.62, 11.52, 42.85], [-10.35, 10.64, 41.82], [-7.03, 10.13, 40.79], [-7.2, 13.1, 38.97], [-8.77, 9.06, 37.94], [-8.54, 11.72, 36.86], [-5.43, 11.92, 34.82], [-10.81, 12.09, 33.78], [-6.86, 11.45, 32.4]], "relaxed_positions_A": [[2.09, 2.1, 6.93], [-8.42, 16.84, 8.64], [0.01, 4.21, 8.63], [2.1, 2.1, 10.81], [2.1, 6.32, 10.71], [0.0, 0.0, 12.83], [0.0, 4.21, 12.83], [2.1, 2.1, 14.94], [-2.1, 2.1, 14.94], [0.0, 0.0, 17.04], [0.0, 4.21, 17.04], [2.1, 2.1, 19.15], [-2.1, 2.1, 19.15], [0.0, 0.0, 21.25], [0.0, 4.21, 21.25], [2.1, 2.1, 23.36], [-2.1, 2.1, 23.36], [0.0, 0.0, 25.46], [0.0, 4.21, 25.46], [-10.45, 14.78, 27.37], [2.05, 6.32, 27.47], [-12.47, 12.74, 29.41], [-0.06, 4.21, 29.22], [1.92, 4.78, 32.64], [-2.12, 6.31, 6.93], [-0.0, 8.42, 8.64], [-4.2, 8.42, 8.63], [-2.11, 6.31, 10.81], [-2.11, 10.53, 10.71], [-4.21, 4.21, 12.83], [-4.21, 8.42, 12.83], [-2.1, 6.31, 14.94], [-6.31, 6.31, 14.94], [-4.21, 4.21, 17.04], [-4.21, 8.42, 17.04], [-2.1, 6.31, 19.15], [-6.31, 6.31, 19.15], [-4.21, 4.21, 21.25], [-4.21, 8.42, 21.25], [-2.1, 6.31, 23.36], [-6.31, 6.31, 23.36], [-4.21, 4.21, 25.46], [-4.21, 8.42, 25.46], [-2.21, 6.46, 27.68], [-2.17, 10.46, 27.73], [-0.1, 8.19, 30.72], [-4.42, 8.47, 29.68], [-2.99, 9.87, 32.79], [-6.33, 10.52, 6.93], [-4.21, 12.63, 8.64], [-8.41, 12.63, 8.63], [-6.32, 10.52, 10.81], [-6.32, 14.74, 10.71], [-8.42, 8.42, 12.83], [-8.42, 12.63, 12.83], [-6.31, 10.52, 14.94], [-10.52, 10.52, 14.94], [-8.42, 8.42, 17.04], [-8.42, 12.63, 17.04], [-6.31, 10.52, 19.15], [-10.52, 10.52, 19.15], [-8.42, 8.42, 21.25], [-8.42, 12.63, 21.25], [-6.31, 10.52, 23.36], [-10.52, 10.52, 23.36], [-8.42, 8.42, 25.46], [-8.42, 12.63, 25.46], [-6.28, 10.56, 27.57], [-6.33, 14.58, 27.51], [-8.47, 8.53, 30.2], [-8.52, 12.5, 29.32], [-8.0, 14.1, 32.35], [2.38, 3.59, 54.74], [-11.85, 12.26, 53.82], [0.95, 2.26, 52.71], [-8.64, 14.75, 50.82], [-0.72, 1.24, 49.8], [-10.03, 13.37, 48.78], [2.43, 3.71, 46.96], [-11.78, 12.29, 45.93], [1.02, 2.32, 44.9], [-8.62, 14.76, 43.08], [-0.72, 1.24, 42.05], [-10.03, 13.37, 41.02], [2.43, 3.71, 39.2], [-11.78, 12.29, 38.17], [0.95, 2.33, 37.22], [-9.25, 15.32, 35.16], [0.09, 1.77, 33.25], [-10.36, 15.0, 31.36], [-0.78, 6.75, 54.74], [-2.38, 2.79, 53.82], [-2.21, 5.41, 52.71], [0.84, 5.27, 50.82], [-3.88, 4.4, 49.8], [-0.56, 3.89, 48.78], [-0.73, 6.86, 46.96], [-2.3, 2.82, 45.93], [-2.14, 5.47, 44.9], [0.85, 5.28, 43.08], [-3.88, 4.4, 42.05], [-0.56, 3.89, 41.02], [-0.73, 6.86, 39.2], [-2.3, 2.82, 38.17], [-2.08, 5.47, 37.09], [1.85, 5.57, 35.24], [-3.64, 3.91, 34.54], [-0.79, 4.65, 32.7], [-3.94, 9.91, 54.74], [-5.54, 5.94, 53.82], [-5.37, 8.57, 52.71], [-2.32, 8.43, 50.82], [-7.04, 7.56, 49.8], [-3.72, 7.05, 48.78], [-3.89, 10.02, 46.96], [-5.46, 5.98, 45.93], [-5.3, 8.63, 44.9], [-2.31, 8.44, 43.08], [-7.04, 7.56, 42.05], [-3.72, 7.05, 41.02], [-3.89, 10.02, 39.2], [-5.46, 5.98, 38.17], [-5.27, 8.63, 37.12], [-2.08, 8.27, 35.38], [-6.9, 8.08, 33.62], [-3.4, 7.31, 33.03], [-7.1, 13.07, 54.74], [-8.7, 9.1, 53.82], [-8.53, 11.73, 52.71], [-5.48, 11.59, 50.82], [-10.2, 10.72, 49.8], [-6.88, 10.21, 48.78], [-7.05, 13.18, 46.96], [-8.62, 9.14, 45.93], [-8.45, 11.79, 44.9], [-5.47, 11.6, 43.08], [-10.2, 10.72, 42.05], [-6.88, 10.21, 41.02], [-7.05, 13.18, 39.2], [-8.62, 9.14, 38.17], [-8.42, 11.78, 37.14], [-5.28, 12.12, 34.69], [-11.09, 11.86, 33.82], [-7.02, 11.68, 32.56]], "largest_force_eV_per_A": 0.064}, "notes_on_the_results": {"warnings": ["CsAu's bare levels, and so the dipole, are those of its partly filled plane, and may be far from a real surface's. So may the line-up, where the crystals hardly bond.", "The joined cell has rearranged, moving an atom of Au in CsAu by 1.9 Å and an atom of Te in Te by 2.5 Å, and another search could end elsewhere.", "The crystals have begun to react or mix, and the values include that. These atoms have lost at least half of their shortest bonds to their own crystal, and are bonded to the other: 2 Te of Te (from Te to Au)."]}, "run_times": ["structure search with the learned potential PET-MAD and D3 (144 atoms): 313 s on 16 vCPUs (AMD EPYC).", "r²SCAN+rVV10 potentials and edges of a bulk crystal in our DFT code, 2 runs (2 to 3 atoms): 4 s each on 16 vCPUs (AMD EPYC).", "HSE06 band edges of a bulk crystal in our DFT code, 2 runs (2 to 3 atoms): 5 to 7 s each on 16 vCPUs (AMD EPYC).", "r²SCAN+rVV10 relaxation of a slab in our DFT code, 5 runs (72 to 144 atoms): 119 to 1,945 s each on 16 vCPUs (AMD EPYC).", "r²SCAN+rVV10 single point of a slab in our DFT code, 5 runs (72 to 144 atoms): 55 to 985 s each on 16 vCPUs (AMD EPYC, Intel Xeon)."]}